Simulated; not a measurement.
{"formula": "Y12Cr5C15", "space_group": "P-62m", "property": "altermagnetism and spin splitting", "method": {"name": "r²SCAN", "program": "dft", "known_error": "Its classing of a given order agreed with a second analysis for all 137 antiferromagnets in our tests, so it is as sure as the calculated order and structure."}, "caution": "The crystal's structure or ground state is in some doubt; see the notes after the results.", "structure": {"cell": {"a": 10.53, "c": 5.073}, "sites": [["Y", "3f", 0.2062, 0, 0], ["Y", "3f", 0.5742, 0, 0], ["Y", "6k", 0.1859, 0.4562, 0.5], ["Cr", "2c", "1/3", "2/3", 0], ["Cr", "3g", 0.8568, 0, 0.5], ["C", "3g", 0.2058, 0, 0.5], ["C", "3g", 0.5505, 0, 0.5], ["C", "3g", 0.6781, 0, 0.5], ["C", "6j", 0.1958, 0.4751, 0]], "relaxed_in": "r²SCAN", "starting_structure": "a guess, made by putting other elements into another crystal's structure, and relaxing or resizing it with learned potentials"}, "values": {"is_altermagnet": false, "largest_spin_moment_within_a_sphere_μB": 0.42}, "ground_state": {"method": "r²SCAN", "program": "dft", "energy_above_hull_meV_per_atom": 0, "magnetic_order": "antiferromagnetic"}, "notes_on_the_results": {"notes": ["In the calculated order, spins are parallel out to 2.61 Å, and opposed in all of the Cr2–Cr2 pairs at 5.07 Å and in all at 5.71 Å. An element's sites are numbered as they come in the structure. The real crystal's pattern can be another.", "It isn't an altermagnet, since a translation takes one spin's atoms to the other's, which makes the two spins' bands the same at every k-point. None of the orders that were searched is one.", "The remaining notes are on the crystal's structure and ground state.", "DFT often gives a metal weak moments that the real one lacks, so this one's may not be real."]}}